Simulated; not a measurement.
{"series": "Adsorption of NH3 on H-ended Si, beyond DFT", "what_changes": "the face", "about": "These values are gathered from the members' own records, and the series may have further members that aren't given here. A pair of members is compared in the methods that have both. The methods disagree on it if two put it in opposite orders, each by more than any stated margin, and it's otherwise too close to tell if one is within that margin. Signs are counted likewise. A percentage is null where the mean size is within the margin. Agreement between methods doesn't show that they're right.", "quantities": [{"quantity": "adsorption energy, in eV", "methods_and_checks": ["Plane-wave PAW DFT, with one adsorbate in a periodic slab's cell. A learned potential proposed the poses, r²SCAN+rVV10 relaxed the best, and the other functionals took its lowest structure, which they relaxed again on metals and left as it was elsewhere, so another form may be lower in them. Each value is for the lowest structure found in which the adsorbate stays whole, counted from the clean slab and the free adsorbate, and is negative for binding. A member that reacted in every start, or in effect in its lowest structure, is missing. Reactions weren't searched for and no barrier was calculated, so a member with no remark on a lower product may be only metastable too. Members can also differ in their cell, as each one's coverage shows, and unlike surfaces in their slab's thickness and in how fully they're ended. The methods beyond DFT are single points on r²SCAN+rVV10's structures. The RPA takes the whole slab and PBEsol's orbitals, and rSE adds renormalised single excitations. A CCSD(T)-corrected value is RPA+rSE's on the slab, or failing that r²SCAN+rVV10's, plus CCSD(T)'s difference from it on a capped cluster."], "members": [{"member": "Si(100)-(2×1), with one H on each dimer atom", "note": "0.8 per nm²; no bond to the surface; in r²SCAN+rVV10 its class is unchecked against measurements; in CCSD(T) its class is unchecked against measurements", "CCSD(T)-corrected": -0.25, "RPA+rSE": -0.28, "RPA": -0.18, "r²SCAN+rVV10": -0.26, "rev-vdW-DF2": -0.24, "RPBE-D3": -0.22, "HSE06-D3": -0.27, "ωB97M-V": -0.31}, {"member": "Si(110), with one H on each top Si atom", "note": "0.8 per nm²; no bond to the surface; in r²SCAN+rVV10 its class is unchecked against measurements; in CCSD(T) its class is unchecked against measurements", "CCSD(T)-corrected": -0.15, "RPA+rSE": -0.16, "RPA": -0.1, "r²SCAN+rVV10": -0.16, "rev-vdW-DF2": -0.15, "RPBE-D3": -0.14, "HSE06-D3": -0.16, "ωB97M-V": -0.18}, {"member": "Si(111), with one H on each top Si atom", "note": "0.9 per nm²; no bond to the surface; in r²SCAN+rVV10 its class is unchecked against measurements; in CCSD(T) its class is unchecked against measurements", "CCSD(T)-corrected": -0.12, "RPA+rSE": -0.14, "RPA": -0.06, "r²SCAN+rVV10": -0.13, "rev-vdW-DF2": -0.12, "RPBE-D3": -0.1, "HSE06-D3": -0.13, "ωB97M-V": -0.17}], "agreement": {"margin": 0.05, "all methods": {"on_each_member's_sign": {"agree": 3, "disagree": 0}, "on_each_pair's_order": {"agree": 2, "disagree": 0, "too_close_to_tell": 1}}, "RPA+rSE against CCSD(T)-corrected": {"on_each_member's_sign": {"agree": 3, "disagree": 0}, "on_each_pair's_order": {"agree": 2, "disagree": 0, "too_close_to_tell": 1}, "mean_difference": -0.02, "mean_absolute_difference_as_percent_of_the_mean_size": 11.5, "mean_absolute_difference_in_changes_between_members_as_percent_of_their_mean_size": 15.4}, "RPA against CCSD(T)-corrected": {"on_each_member's_sign": {"agree": 3, "disagree": 0}, "on_each_pair's_order": {"agree": 2, "disagree": 0, "too_close_to_tell": 1}, "mean_difference": 0.06, "mean_absolute_difference_as_percent_of_the_mean_size": 34.6, "mean_absolute_difference_in_changes_between_members_as_percent_of_their_mean_size": 15.4}, "r²SCAN+rVV10 against CCSD(T)-corrected": {"on_each_member's_sign": {"agree": 3, "disagree": 0}, "on_each_pair's_order": {"agree": 2, "disagree": 0, "too_close_to_tell": 1}, "mean_difference": -0.01, "mean_absolute_difference_as_percent_of_the_mean_size": 5.8, "mean_absolute_difference_in_changes_between_members_as_percent_of_their_mean_size": 0.0}, "rev-vdW-DF2 against CCSD(T)-corrected": {"on_each_member's_sign": {"agree": 3, "disagree": 0}, "on_each_pair's_order": {"agree": 2, "disagree": 0, "too_close_to_tell": 1}, "mean_difference": 0.00333, "mean_absolute_difference_as_percent_of_the_mean_size": 1.9, "mean_absolute_difference_in_changes_between_members_as_percent_of_their_mean_size": 7.7}, "RPBE-D3 against CCSD(T)-corrected": {"on_each_member's_sign": {"agree": 3, "disagree": 0}, "on_each_pair's_order": {"agree": 2, "disagree": 0, "too_close_to_tell": 1}, "mean_difference": 0.02, "mean_absolute_difference_as_percent_of_the_mean_size": 11.5, "mean_absolute_difference_in_changes_between_members_as_percent_of_their_mean_size": 15.4}, "HSE06-D3 against CCSD(T)-corrected": {"on_each_member's_sign": {"agree": 3, "disagree": 0}, "on_each_pair's_order": {"agree": 2, "disagree": 0, "too_close_to_tell": 1}, "mean_difference": -0.0133, "mean_absolute_difference_as_percent_of_the_mean_size": 7.7, "mean_absolute_difference_in_changes_between_members_as_percent_of_their_mean_size": 7.7}, "ωB97M-V against CCSD(T)-corrected": {"on_each_member's_sign": {"agree": 3, "disagree": 0}, "on_each_pair's_order": {"agree": 2, "disagree": 0, "too_close_to_tell": 1}, "mean_difference": -0.0467, "mean_absolute_difference_as_percent_of_the_mean_size": 26.9, "mean_absolute_difference_in_changes_between_members_as_percent_of_their_mean_size": 23.1}}}]}